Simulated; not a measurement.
{"material": "Fd-3m ZnCr₂O₄(100) on F-43m TiPtGe(100)", "family": "junctions of semiconductors and insulators", "design": {"substrate": "TiPtGe", "film": "ZnCr2O4", "fit": 1}, "method": "One abrupt interface between two stoichiometric slabs in vacuum, at 0 K, with the film strained to the substrate. Indices are on the axes of each space group's standard setting. Each crystal was relaxed beforehand in r²SCAN+rVV10 in VASP. The learned potential PET-MAD ranked its faces and endings, and with D3 chose the arrangement, and but for magnetic metals and some other magnets set the film's thinning and inner displacements and each slab's far face, which DFT holds as they are. r²SCAN+rVV10 in our DFT code (PAW, 480 eV, dipole correction) relaxed up to 6 Å on each side of the interface, and the same atoms of each slab alone, for up to three pairs of endings. The values are those of the pair with the highest work of separation less the cost of its two cuts, which is the potential's less what the bare slabs gain in DFT. Band edges are those of the unstrained bulk crystals in HSE06, plus any spin–orbit shift from r²SCAN in VASP, lined up by the atoms' potentials in each slab's middle, and followed to the interface along any field there.", "check_against_measurements": {"summary": "The valence offsets were compared with published measurements on 103 pairs, whatever face was measured, and the conduction offsets on 40, many of them derived from measured gaps. They were 0.91 and 0.93 eV off (root mean square). Half of the valence offsets were within 0.38 eV, but 19 missed by over 1 eV, and the worst by 3.9 eV. Sorted afterwards, those with a face that is said to be made neutral by a partly filled plane, or with a warning of a field, did no better than predicting no change, and those with a gap of over 6 eV were about 1.2 eV off. The work and the dipole are unchecked. About a fifth of the library was added after this comparison: most of its magnets, ordered alloys and semimetals, every crystal of over 24 atoms, and those with Pr, Nd or a noble gas.", "properties": {"valence offset": {"bar": "missed, with a mean error in a change of 0.92 eV, against a bar of 0.35 and 1.76 for predicting no change", "least_change_taken_as_resolved": "0.95 eV"}, "conduction offset": {"bar": "missed, with a mean error in a change of 0.70 eV, against a bar of 0.35 and 1.42 for predicting no change", "least_change_taken_as_resolved": "0.95 eV"}}}, "known_limit": "Our DFT code often warns that a k-mesh, which is shifted off Γ, lacks the crystal's symmetry. For 107 bulk crystals with that warning, the HSE06 gaps were within 0.1 eV of VASP's. Its effect on the slabs is untested.", "warnings": ["HSE06 can miss a magnet's gap by over 1 eV. It makes those of iron(III)'s and chromium(III)'s oxides too wide, and those of manganese(II)'s compounds too narrow.", "Nothing tests how far the two crystals would react in time, or whether this interface could be grown. Other faces, endings or oxygen contents can give very different values."], "caution": "Some of these results are doubtful; see the notes after them.", "substrate": {"formula": "TiPtGe", "space_group": "F-43m", "lattice_lengths_A": [5.937, 5.937, 5.937], "face": "(100)", "cells_in_the_ending": 2, "outer_planes_before_relaxing": "Pt, Ti₂Ge₂ at 1.5 Å, Pt₂ at 3.0 Å", "on_the_relaxed_bare_face": "each element's outermost atom lies at a depth of 0.0 Å for Pt, 1.0 Å for Ge and 1.1 Å for Ti", "hse06_gap_eV": 1.5, "r2scan_rvv10_gap_without_spin_orbit_coupling_eV": 1.1, "spin_orbit_coupling_included": true, "bare_ionisation_energy_eV": 4.89, "bare_electron_affinity_eV": 3.38}, "film": {"formula": "ZnCr2O4", "space_group": "Fd-3m", "lattice_lengths_A": [8.343, 8.343, 8.243], "face": "(100)", "cells_in_the_ending": 1, "outer_planes_before_relaxing": "CrO₂, Zn at 1.1 Å, Cr₂O₄ at 2.2 Å (the cut goes through a plane of Cr₂O₄, and leaves it partly filled, with CrO₂)", "on_the_relaxed_bare_face": "each element's outermost atom lies at a depth of 0.0 Å for O, 0.4 Å for Cr and 1.3 Å for Zn", "space_group_note": "The group is that without the spins. The cell was relaxed in a magnetic order of lower symmetry.", "note": "The lattice lengths are the unstrained crystal's, and the bare levels the strained film's.", "hse06_gap_eV": 4.26, "r2scan_rvv10_gap_without_spin_orbit_coupling_eV": 2.34, "spin_orbit_coupling_included": false, "bare_ionisation_energy_eV": 7.62, "bare_electron_affinity_eV": 3.36}, "fit": "1 cell of ZnCr₂O₄(100) on 2 of TiPtGe(100), with [01-1] along [001], in 35.2 Å² and 111 atoms; the film is strained by +1.8% and +0.6% in the plane and −1.5% along its normal", "values": {"valence_offset_eV": -1.98, "conduction_offset_eV": 0.77, "work_of_separation_J_per_m2": 3.06, "shortest_distance_across_A": 1.87, "interface_dipole_eV": 0.75, "alignment": "straddling (type I), with the lower conduction edge in TiPtGe and the higher valence edge in TiPtGe"}, "standard_errors": {}, "definitions": {"valence_offset_eV": "The film's valence edge less the substrate's.", "conduction_offset_eV": "The film's conduction edge less the substrate's.", "work_of_separation_J_per_m2": "The energy to part the interface into two relaxed slabs, with the film still strained.", "shortest_distance_across_A": "The shortest distance between an atom of the substrate and one of the film.", "interface_dipole_eV": "How far joining raises the film's levels against the substrate's, from where a common vacuum level puts them."}, "search": ["the learned potential PET-MAD, with D3's dispersion, relaxed 32 placings of 2 pairs of endings, and has a work of separation of 3.04 J/m² for this one", "TiPtGe(100) is made neutral by a partly filled outer plane, and ends, before relaxing and in 2 cells of its face, in Pt, Ti₂Ge₂ at 1.5 Å, Pt₂ at 3.0 Å", "ZnCr₂O₄ ends, before relaxing and in one cell of its face, in CrO₂, Zn at 1.1 Å, Cr₂O₄ at 2.2 Å (the cut goes through a plane of Cr₂O₄, and leaves it partly filled, with CrO₂)", "the potential has no spin, and was given Ga in place of Cr"], "other_endings": ["in the same DFT with ZnCr₂O₄ ending in another arrangement of the same planes, which ranks 0.19 J/m² behind: valence offset −2.11 eV, conduction offset +0.64 eV, dipole +1.06 eV and work of separation 2.78 J/m², with a bare ionisation energy of 8.05 eV for ZnCr₂O₄ and O–Ti nearest across (its joined cell's furthest atom, of O, moved 1.11 Å; less sure, for a field in a slab, next to no gap in the joined cell and states deep in a bare slab's gap)"], "bonding": "shortest distance across 1.87 Å (O–Ti, the film's atom first); contacts within 1.17 times their covalent radii and 0.7 Å of both atoms' shortest: O–Ti 5.7 per nm² at 1.87–1.90 Å, Zn–Pt 2.8 per nm² at 2.55 Å, Cr–Ge 5.7 per nm² at 2.67–2.89 Å", "magnetism": ["bulk ZnCr₂O₄ is antiferromagnetic, with 2.8 µB on Cr, which came lowest from 2 collinear starts in VASP's r²SCAN before it was relaxed, by 16 meV for each magnetic atom; longer and non-collinear orders weren't tried, and the real crystal's may differ", "in our DFT code's spheres, which differ from VASP's, its magnetic atoms nearest the interface have 2.5 µB on Cr, against 2.0 µB on Cr at the bare face; inside the slab they have 2.4 µB on Cr", "ZnCr₂O₄'s cells are counted as magnetic ones, and its slab's moments needn't cancel", "ZnCr₂O₄'s edges leave out spin–orbit coupling", "with spins started as in the bulk, the joined cell has −0.5 µB, and its parts 0.0"], "moments_of_the_structures_atoms_bohr_magnetons": [0.01, -0.11, 0.01, -0.11, 0.01, 0.0, 0.0, 0.01, 0.0, 0.01, 0.0, -0.0, -0.0, -0.0, -0.0, -0.0, -0.0, 0.0, 0.0, 0.0, 0.0, 0.0, 0.0, -0.0, -0.0, 0.0, -0.0, 0.0, 0.0, 0.0, -0.0, 0.0, -0.0, 0.0, 0.0, -0.0, -0.0, 0.01, 0.0, 0.02, 0.0, 0.01, 0.01, -0.0, 0.04, 0.01, 0.05, 0.01, -0.09, 2.06, -0.09, 0.0, 0.02, 0.01, 2.3, -2.3, 0.0, 0.01, 0.0, 0.01, 0.01, 2.38, -2.37, -0.01, 0.01, 0.0, -0.02, 0.01, 2.4, -2.4, -0.02, 0.02, -0.0, -0.01, 0.01, 2.4, -2.4, -0.01, 0.01, 0.0, -0.02, 0.02, 2.4, -2.4, -0.02, 0.02, -0.0, -0.01, 0.01, 2.4, -2.4, -0.01, 0.01, -0.0, -0.01, 0.01, 2.39, -2.39, -0.0, 0.0, -0.0, -0.02, -0.0, 2.33, -2.35, -0.01, -0.01, -0.0, -0.01, -2.5, -0.01], "structure": {"cell_A": [[4.198, 4.198, 0.0], [-4.198, 4.198, 0.0], [0.0, 0.0, 56.0]], "symbols": "Pt Ti Ge Ti Ge Pt Pt Ti Ge Ti Ge Pt Pt Ti Ge Ti Ge Pt Pt Ti Ge Ti Ge Pt Pt Ti Ge Ti Ge Pt Pt Ti Ge Ti Ge Pt Pt Ti Ge Ti Ge Pt Pt Ti Ge Ti Ge Pt O Cr O Zn O O Cr Cr O O Zn O O Cr Cr O O Zn O O Cr Cr O O Zn O O Cr Cr O O Zn O O Cr Cr O O Zn O O Cr Cr O O Zn O O Cr Cr O O Zn O O Cr Cr O O Zn O Cr O", "substrate_atoms": 48, "positions_from_the_learned_potential_A": [[-0.01, 6.29, 6.63], [1.9, 2.1, 7.72], [-0.0, 4.06, 7.63], [-1.91, 2.1, 7.72], [-0.0, 0.12, 7.63], [-2.1, 4.2, 9.2], [2.1, 4.19, 9.19], [-0.0, 0.01, 10.64], [2.1, 6.29, 10.67], [0.0, 4.19, 10.64], [-2.1, 6.29, 10.67], [0.0, 6.3, 12.13], [0.0, 2.1, 12.13], [-2.1, 6.3, 13.61], [0.0, 4.2, 13.61], [-2.1, 2.1, 13.61], [0.0, 0.0, 13.61], [-2.1, 4.2, 15.1], [2.1, 4.2, 15.1], [-4.2, 4.2, 16.58], [-2.1, 2.1, 16.58], [0.0, 4.2, 16.58], [-2.1, 6.3, 16.58], [-0.0, 6.3, 18.06], [-0.0, 2.1, 18.06], [2.1, 2.1, 19.55], [0.0, 4.2, 19.55], [-2.1, 2.1, 19.55], [0.0, 0.0, 19.55], [-2.1, 4.2, 21.03], [2.1, 4.2, 21.03], [-4.2, 4.2, 22.52], [-2.1, 2.1, 22.52], [0.0, 4.2, 22.52], [-2.1, 6.3, 22.52], [0.0, 6.3, 24.0], [0.0, 2.1, 24.0], [2.09, 2.1, 25.51], [-0.01, 4.21, 25.51], [-2.09, 2.1, 25.44], [4.19, 4.19, 25.49], [-2.11, 4.26, 26.96], [2.09, 4.15, 26.96], [0.03, 8.12, 28.66], [1.99, 6.31, 28.12], [0.08, 4.57, 28.77], [2.05, 2.09, 28.5], [-0.27, 2.16, 29.62], [0.64, 2.47, 49.37], [0.98, 4.09, 48.91], [1.23, 5.82, 49.0], [0.11, 1.44, 47.91], [-1.09, 6.14, 47.07], [0.71, 4.2, 46.98], [-1.22, 4.29, 46.77], [0.85, 6.32, 47.2], [-1.33, 2.3, 46.87], [-3.23, 4.15, 47.0], [1.95, 3.05, 45.94], [0.93, 6.41, 45.07], [-1.42, 4.1, 44.9], [-3.41, 4.16, 44.92], [-1.31, 2.08, 44.92], [0.71, 1.95, 44.85], [3.01, 4.29, 44.85], [-0.19, 5.28, 43.89], [-1.17, 2.0, 42.95], [-3.51, 4.26, 42.95], [2.91, 4.18, 42.87], [0.81, 2.08, 42.87], [-1.41, 6.36, 42.79], [0.93, 4.1, 42.79], [-2.34, 3.13, 41.85], [0.9, 2.18, 40.9], [2.82, 4.07, 40.9], [0.81, 4.18, 40.82], [-1.29, 6.28, 40.82], [0.72, 6.17, 40.74], [-1.2, 4.28, 40.74], [-0.24, 1.03, 39.79], [-1.17, 6.2, 38.85], [0.69, 4.26, 38.84], [-1.29, 4.18, 38.76], [0.81, 6.28, 38.76], [-1.41, 2.16, 38.68], [-3.27, 4.1, 38.68], [1.86, 3.13, 37.74], [0.9, 6.38, 36.79], [-1.38, 4.07, 36.79], [-3.39, 4.18, 36.71], [-1.29, 2.08, 36.71], [0.72, 1.97, 36.63], [2.99, 4.28, 36.63], [-0.2, 5.19, 35.72], [-1.17, 1.96, 34.72], [-3.51, 4.3, 34.71], [2.87, 4.17, 34.68], [0.82, 2.09, 34.68], [-1.38, 6.38, 34.63], [0.91, 4.05, 34.52], [-2.26, 3.2, 33.7], [0.98, 2.15, 32.63], [2.78, 3.96, 32.64], [0.75, 4.13, 32.49], [-1.21, 6.2, 32.73], [0.8, 6.18, 32.54], [-1.16, 4.33, 32.53], [-0.09, 0.82, 31.72], [0.71, 4.65, 30.5], [1.67, 6.39, 30.8], [-3.67, 3.67, 30.42]], "relaxed_positions_A": [[-0.01, 6.29, 6.63], [1.9, 2.1, 7.72], [-0.0, 4.06, 7.63], [-1.91, 2.1, 7.72], [-0.0, 0.12, 7.63], [-2.1, 4.2, 9.2], [2.1, 4.19, 9.19], [-0.0, 0.01, 10.64], [2.1, 6.29, 10.67], [0.0, 4.19, 10.64], [-2.1, 6.29, 10.67], [0.0, 6.3, 12.13], [0.0, 2.1, 12.13], [-2.1, 6.3, 13.61], [0.0, 4.2, 13.61], [-2.1, 2.1, 13.61], [0.0, 0.0, 13.61], [-2.1, 4.2, 15.1], [2.1, 4.2, 15.1], [-4.2, 4.2, 16.58], [-2.1, 2.1, 16.58], [0.0, 4.2, 16.58], [-2.1, 6.3, 16.58], [0.0, 6.3, 18.06], [0.0, 2.1, 18.06], [2.1, 2.1, 19.55], [0.0, 4.2, 19.55], [-2.1, 2.1, 19.55], [0.0, 0.0, 19.55], [-2.1, 4.2, 21.03], [2.1, 4.2, 21.03], [-4.2, 4.2, 22.52], [-2.1, 2.1, 22.52], [0.0, 4.2, 22.52], [-2.1, 6.3, 22.52], [0.0, 6.3, 24.0], [0.0, 2.1, 24.0], [2.12, 2.09, 25.5], [0.04, 4.19, 25.49], [-2.08, 2.09, 25.5], [4.24, 4.19, 25.48], [-2.04, 4.18, 26.97], [2.15, 4.19, 26.98], [0.07, 8.32, 28.51], [2.08, 6.28, 28.46], [0.07, 4.27, 28.54], [2.31, 2.07, 28.46], [0.11, 2.1, 29.58], [-0.17, 2.38, 49.2], [0.17, 4.01, 48.73], [0.42, 5.73, 48.82], [-0.7, 1.36, 47.74], [-1.9, 6.06, 46.89], [-0.1, 4.12, 46.8], [-2.03, 4.21, 46.59], [0.04, 6.24, 47.03], [-2.14, 2.22, 46.7], [-4.03, 4.06, 46.83], [1.15, 2.96, 45.77], [0.12, 6.32, 44.9], [-2.22, 4.02, 44.72], [-4.22, 4.07, 44.75], [-2.12, 2.0, 44.75], [-0.1, 1.87, 44.67], [2.21, 4.2, 44.68], [-0.99, 5.2, 43.72], [-1.98, 1.91, 42.78], [-4.32, 4.17, 42.78], [2.1, 4.09, 42.7], [0.0, 1.99, 42.7], [-2.22, 6.27, 42.62], [0.12, 4.01, 42.62], [-3.15, 3.04, 41.67], [0.09, 2.1, 40.72], [2.01, 3.98, 40.72], [0.0, 4.09, 40.64], [-2.1, 6.19, 40.64], [-0.09, 6.08, 40.57], [-2.01, 4.2, 40.57], [-1.05, 0.94, 39.61], [-1.98, 6.11, 38.67], [-0.12, 4.17, 38.67], [-2.1, 4.09, 38.59], [0.0, 6.19, 38.59], [-2.22, 2.07, 38.51], [-4.08, 4.01, 38.51], [1.05, 3.04, 37.56], [0.09, 6.3, 36.61], [-2.19, 3.98, 36.61], [-4.2, 4.09, 36.54], [-2.1, 1.99, 36.54], [-0.09, 1.88, 36.46], [2.19, 4.2, 36.46], [-1.03, 5.12, 35.5], [-1.99, 1.89, 34.56], [-4.31, 4.19, 34.56], [2.1, 4.1, 34.48], [-0.0, 1.99, 34.49], [-2.2, 6.29, 34.41], [0.11, 3.99, 34.39], [-3.1, 3.09, 33.43], [0.12, 2.09, 32.52], [1.99, 3.98, 32.52], [-0.02, 4.11, 32.4], [-2.07, 6.14, 32.49], [-0.1, 6.11, 32.36], [-1.94, 4.25, 32.43], [-1.09, 0.92, 31.49], [0.18, 4.33, 30.43], [0.25, 6.25, 30.41], [-4.14, 3.93, 30.37]], "largest_force_eV_per_A": 0.079}, "notes_on_the_results": {"warnings": ["Alone, the slab of TiPtGe has states deep in its gap, as a face that isn't fully reconstructed does. Its bare levels, the dipole and the work may therefore be far from a real surface's, and so may the line-up where the crystals hardly bond.", "Alone, the slab of ZnCr₂O₄ has states deep in its gap, as a face that isn't fully reconstructed does. Its bare levels, the dipole and the work may therefore be far from a real surface's, and so may the line-up where the crystals hardly bond.", "The joined cell has next to no gap in r²SCAN, so the offsets depend on how the states there are filled."]}, "run_times": ["structure search with the learned potential PET-MAD and D3 (111 atoms): 432 s on 16 vCPUs (AMD EPYC).", "r²SCAN+rVV10 potentials and edges of a bulk crystal in our DFT code, 2 runs (3 to 14 atoms): 5 to 23 s each on 16 vCPUs (AMD EPYC).", "HSE06 band edges of a bulk crystal in our DFT code, 2 runs (3 to 14 atoms): 8 to 87 s each on 16 vCPUs (AMD EPYC).", "r²SCAN+rVV10 relaxation of a slab in our DFT code, 8 runs (48 to 111 atoms): 175 to 4,083 s each on 16 vCPUs (AMD EPYC).", "r²SCAN+rVV10 single point of a slab in our DFT code, 5 runs (48 to 111 atoms): 42 to 737 s each on 16 vCPUs (AMD EPYC)."]}